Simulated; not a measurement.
{"formula": "Lu4Zr3O12", "space_group": "P1", "property": "surface energy and band edges", "of": {"face": "(1 -2 0)", "terminations": ["3 O, with 2 O at 0.27 Å beneath it as cut", "2 O, with O at 0.16 Å beneath it as cut"]}, "method": {"name": "r²SCAN on a slab", "program": "dft"}, "notes": ["The cut breaks 8.7 Lu–O (2.17 to 2.67 Å) and 6.2 Zr–O (2.07 to 2.43 Å) bonds per nm², for the two new faces together.", "The slab's two sides differ, so its energy and stress are their means, and any pair of numbers is in the order of the terminations.", "The slab is bare and stoichiometric. A learned potential (PET-OMat) chose its cut.", "The remaining notes are on the crystal's structure and ground state.", "The gap in r²SCAN is typically 20 to 30% too narrow, by our tests."], "caution": "Some of these results are doubtful; see the notes after them.", "values": {"mean_surface_energy_J_per_m2": null, "ionisation_energy_eV": null, "electron_affinity_eV": null}, "structure": {"cell": {"a": 6.299, "b": 6.316, "c": 6.323, "alpha": 99.11, "beta": 99.59, "gamma": 99.35}, "sites": [["Lu", "1a", 0, 0, 0], ["Lu", "1a", 0.0888, 0.5499, 0.2497], ["Lu", "1a", 0.5334, 0.2961, 0.1751], ["Lu", "1a", 0.7014, 0.8251, 0.469], ["Zr", "1a", 0.2505, 0.0791, 0.5487], ["Zr", "1a", 0.3924, 0.6916, 0.8607], ["Zr", "1a", 0.7807, 0.3843, 0.7216], ["O", "1a", 0.0733, 0.5954, 0.9026], ["O", "1a", 0.2138, 0.256, 0.2942], ["O", "1a", 0.3155, 0.7618, 0.544], ["O", "1a", 0.3358, 0.0069, 0.9359], ["O", "1a", 0.4482, 0.3698, 0.7642], ["O", "1a", 0.4697, 0.6304, 0.1752], ["O", "1a", 0.5707, 0.1211, 0.4586], ["O", "1a", 0.7136, 0.7542, 0.8036], ["O", "1a", 0.817, 0.5025, 0.442], ["O", "1a", 0.8163, 0.2733, 0.0268], ["O", "1a", 0.9744, 0.125, 0.6782], ["O", "1a", 0.9806, 0.8699, 0.2945]], "relaxed_in": "r²SCAN", "starting_structure": "a guess, made by putting other elements into another crystal's structure, and relaxing or resizing it with learned potentials", "slab": {"atoms": 114, "thickness_A": 17.9, "surface_cell": {"a": 6.32, "b": 13.14, "gamma": 76.4}}}, "ground_state": {"method": "r²SCAN", "program": "dft", "energy_above_hull_meV_per_atom": 0, "magnetic_order": "none"}, "notes_on_the_results": {"notes": ["As cut, the slab has an electric field inside, from a polar cut or from charge that passes between its sides, and it wasn't relaxed. Another termination of this face needn't have one. Such a field tilts a slab's levels, and makes its energy depend on its thickness. So its figures are unreliable, and none is given as a value."], "on_the_method": {"known_error": "None applies, since it gives no value."}}, "run_times": {"this_property": ["The learned potential PET-OMat, first guess at the structure, which DFT may not use (19 atoms): 8 s on 4 vCPUs (Intel Xeon).", "The learned potential PET-OMat, screening and relaxations of candidate slabs, 6 runs (at most 128 atoms): from 67 s (1 face) to 10 min (22 faces) on 16 vCPUs, summing to 18 min.", "r²SCAN single point, 14 runs: from 8 s (19 atoms, 84 k-points) to 7.1 min (171 atoms, 6 k-points, cell with vacuum) on 16 vCPUs, summing to 31 min.", "r²SCAN single point (19 atoms, 56 k-points): 26 s on 4 vCPUs (Intel Xeon).", "r²SCAN relaxation in a fixed cell, 2 runs (4 k-points, cell with vacuum): 3.6 min (171 atoms, 7 steps) and 4.4 min (114 atoms, 6 steps) on 16 vCPUs.", "r²SCAN single point with band energies (171 atoms, 6 k-points, bands at 17 k-points, cell with vacuum): 9.4 min on 16 vCPUs (Intel Xeon).", "r²SCAN single point with band energies, 2 runs (19 atoms, bands at 1 k-point): 11 s (3×3×3 k-mesh) and 14 s (36 k-points) on 4 vCPUs (AMD EPYC).", "HSE06 single point with band energies (19 atoms, 3×3×3 k-mesh, bands at 9 k-points): 55 s on 16 vCPUs (Intel Xeon).", "HSE06 single point (114 atoms, 2 k-points, cell with vacuum): 2.2 min on 16 vCPUs (AMD EPYC).", "Together these used 19 vCPU-hours.", "These runs were for 6 cuts of its faces together."]}}